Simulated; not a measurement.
{"material": "P-6m2 WC(10-10) on F-43m AgI(100)", "family": "metals on semiconductors and insulators", "design": {"substrate": "AgI", "film": "WC", "fit": 1}, "method": "One abrupt interface between two stoichiometric slabs in vacuum, at 0 K, with the film strained to the substrate. Indices are on the axes of each space group's standard setting. Each crystal was relaxed beforehand in r²SCAN+rVV10 in VASP. The learned potential PET-MAD ranked its faces and endings, and with D3 chose the arrangement, and but for magnetic metals and some other magnets set the film's thinning and inner displacements and each slab's far face, which DFT holds as they are. r²SCAN+rVV10 in our DFT code (PAW, 480 eV, dipole correction) relaxed up to 6 Å on each side of the interface, and the same atoms of each slab alone, for up to three pairs of endings. The values are those of the pair with the highest work of separation less the cost of its two cuts, which is the potential's less what the bare slabs gain in DFT. Band edges are those of the unstrained bulk crystals in HSE06, plus any spin–orbit shift from r²SCAN in VASP, lined up by the atoms' potentials in each slab's middle, and followed to the interface along any field there.", "check_against_measurements": {"summary": "The barriers were compared with published measurements on 249 pairs, whatever face was measured and with a pair's two barriers related by its measured gap, and were 0.45 eV off for electrons and 0.53 for holes (root mean square), with the largest misses on wide gaps. Their differences between two substrates under one metal beat predicting none, though for electrons only narrowly without the gaps of over 5 eV, but those between two metals on one substrate didn't: they were 0.44 eV off against 0.38, though 70% of those measured at 0.2 eV or more had the right sign. The works were compared with those of 62 pairs, mostly from liquid drops on ceramics or glass and then raised by 28% (the median by which the solid metals' calculated surface energies exceed their liquids' measured surface tensions), and were 0.76 J/m² too high on average, most of all on nitrides, SiC and diamond, and their differences were worse than predicting none (1.04 against 0.54 J/m²). The dipole is unchecked. Where two metals' barriers were calculated to differ by 0.65 eV or more, the measured difference was typically a third of that, so a ranking of metals is the calculation's, and may not hold in real contacts. The 25 electron barriers that were calculated at 0.6 eV or less, with 1.5 eV or more for holes, were 0.5 eV too low on average. About a fifth of the library was added after this comparison: most of its magnets, ordered alloys and semimetals, every crystal of over 24 atoms, and those with Pr, Nd or a noble gas. Eleven electron barriers with those metals, seven of them Cr's, were then 0.77 eV off, or 0.43 without Cr on BN, which was 2.2 eV too low. Three more were stopped unfinished.", "properties": {"electron barrier": {"bar": "missed, with an error in a change of substrate of 0.63 eV, against a bar of 0.40 and 1.31 for predicting no change", "least_change_taken_as_resolved": "0.65 eV"}, "hole barrier": {"bar": "missed, with an error in a change of substrate of 0.80 eV, against a bar of 0.40 and 1.71 for predicting no change", "least_change_taken_as_resolved": "0.8 eV"}}, "failed": {"a barrier's change between two metals on one substrate": "an error of 0.44 eV, against a bar of 0.40 and 0.38 for predicting no change", "work of separation": "an error in a change of 1.04 J/m², against a bar of 0.45 and 0.54 for predicting no change"}}, "known_limit": "Against measurements of liquid metals on crystals with a gap, this method's works of separation did worse than predicting no change. They are those of ideal, clean faces, and can be many times the measured ones, above all on diamond, SiC and nitrides. Our DFT code often warns that a k-mesh, which is shifted off Γ, lacks the crystal's symmetry. For 107 bulk crystals with that warning, the HSE06 gaps were within 0.1 eV of VASP's. Its effect on the slabs is untested.", "warnings": ["Nothing tests how far the two crystals would react in time, or whether this interface could be grown. Other faces, endings or oxygen contents can give very different values."], "caution": "Some of these results are doubtful; see the notes after them.", "substrate": {"formula": "AgI", "space_group": "F-43m", "lattice_lengths_A": [6.512, 6.512, 6.512], "face": "(100)", "cells_in_the_ending": 2, "outer_planes_before_relaxing": "I, Ag₂ at 1.6 Å", "on_the_relaxed_bare_face": "each element's outermost atom lies at a depth of 0.0 Å for I and 2.1 Å for Ag", "hse06_gap_eV": 2.28, "r2scan_rvv10_gap_without_spin_orbit_coupling_eV": 1.75, "spin_orbit_coupling_included": true, "bare_ionisation_energy_eV": 6.55, "bare_electron_affinity_eV": 4.27}, "film": {"formula": "WC", "space_group": "P-6m2", "lattice_lengths_A": [2.905, 2.905, 2.833], "face": "(10-10)", "cells_in_the_ending": 1, "outer_planes_before_relaxing": "C, W at 0.8 Å, C at 2.5 Å", "on_the_relaxed_bare_face": "each element's outermost atom lies at a depth of 0.0 Å for C and 0.6 Å for W", "note": "The lattice lengths are the unstrained crystal's, and the bare levels the strained film's.", "bare_work_function_eV": 5.39}, "fit": "5 cells of WC(10-10) on 2 of AgI(100), with [2-423] along [001], in 42.4 Å² and 74 atoms; the film is strained by +2.8% and +0.3% in the plane and −0.9% along its normal", "values": {"electron_barrier_eV": 1.35, "hole_barrier_eV": 0.93, "work_of_separation_J_per_m2": 0.9, "shortest_distance_across_A": 2.17, "interface_dipole_eV": -0.23}, "standard_errors": {"work_of_separation_J_per_m2": 0.19, "electron_barrier_eV": 0.36, "hole_barrier_eV": 0.36, "interface_dipole_eV": 0.16, "shortest_distance_across_A": 0.1}, "definitions": {"electron_barrier_eV": "The substrate's conduction edge less the Fermi level.", "hole_barrier_eV": "The Fermi level less the substrate's valence edge.", "work_of_separation_J_per_m2": "The energy to part the interface into two relaxed slabs, with the film still strained.", "shortest_distance_across_A": "The shortest distance between an atom of the substrate and one of the film.", "interface_dipole_eV": "How far joining raises the film's levels against the substrate's, from where a common vacuum level puts them.", "standard_errors": "Rough allowances for tied endings, a field in a slab, charge in r²SCAN's bands or a semimetal's gap on the k-mesh. They aren't statistical, and leave out the method's own error."}, "search": ["the learned potential PET-MAD, with D3's dispersion, relaxed 32 placings of 2 pairs of endings, and has a work of separation of 0.68 J/m² for this one", "AgI(100) is made neutral by a partly filled outer plane, and ends, before relaxing and in 2 cells of its face, in I, Ag₂ at 1.6 Å", "WC ends, before relaxing and in one cell of its face, in C, W at 0.8 Å, C at 2.5 Å"], "other_endings": ["in the same DFT with AgI ending in Ag, I₂ at 1.6 Å, which ranks 0.24 J/m² behind: electron barrier 2.07 eV, hole barrier 0.20 eV, dipole −0.55 eV and work of separation 0.53 J/m², with a bare ionisation energy of 6.14 eV for AgI and C–Ag nearest across (its joined cell's furthest atom, of C, moved 0.23 Å; less sure, for charge in r²SCAN's own bands and a rearranged bare slab)", "another pair of endings ties with the first, in this ranking or in the potential's alone, so its values could have come first"], "bonding": "shortest distance across 2.17 Å (C–I, the film's atom first); contacts within 1.17 times their covalent radii and 0.7 Å of both atoms' shortest: C–I 2.4 per nm² at 2.17 Å, C–Ag 9.4 per nm² at 2.33–2.50 Å, W–Ag 7.1 per nm² at 2.89–2.99 Å", "structure": {"cell_A": [[4.605, 4.605, 0.0], [-4.605, 4.605, 0.0], [0.0, 0.0, 44.8]], "symbols": "I Ag Ag I I Ag Ag I I Ag Ag I I Ag Ag I I Ag Ag I I Ag Ag I W C W C W C W C W C W C W C W C W C W C W C W C W C W C W C W C W C W C W C W C W C W C W C W C W C", "substrate_atoms": 24, "positions_from_the_learned_potential_A": [[-0.0, 6.92, 6.75], [-1.49, 6.91, 9.0], [1.49, 6.92, 9.0], [-2.3, 4.62, 10.41], [2.3, 4.61, 10.4], [-0.01, 0.02, 12.08], [0.01, 4.59, 12.08], [0.0, 6.91, 13.7], [0.0, 2.3, 13.7], [2.3, 2.3, 15.33], [-2.3, 2.3, 15.33], [-2.3, 4.6, 16.96], [2.3, 4.6, 16.96], [0.0, 0.0, 18.59], [0.0, 4.6, 18.59], [0.0, 6.91, 20.22], [0.0, 2.3, 20.22], [2.24, 2.29, 21.91], [-2.34, 2.35, 21.84], [-2.2, 4.58, 23.52], [2.91, 4.64, 23.38], [0.52, 8.54, 25.54], [1.5, 5.67, 25.59], [0.26, 2.73, 25.38], [1.95, 4.3, 38.05], [1.03, 2.46, 37.36], [0.57, 3.84, 35.65], [2.41, 2.92, 34.81], [1.95, 4.3, 33.15], [1.03, 2.46, 32.32], [0.57, 3.84, 30.64], [2.42, 2.92, 29.82], [1.97, 4.33, 28.17], [1.02, 2.46, 27.42], [-0.81, 3.38, 38.05], [2.87, 6.15, 37.36], [-2.19, 2.92, 35.65], [-0.35, 2.0, 34.81], [-0.81, 3.38, 33.15], [2.87, 6.15, 32.32], [-2.19, 2.93, 30.65], [-0.35, 2.01, 29.83], [-0.82, 3.39, 28.11], [2.86, 6.12, 27.53], [1.03, 7.07, 38.05], [0.11, 5.22, 37.36], [-0.35, 6.61, 35.65], [1.49, 5.68, 34.81], [1.03, 7.07, 33.15], [0.11, 5.23, 32.32], [-0.35, 6.61, 30.64], [1.49, 5.69, 29.85], [1.04, 7.07, 28.15], [0.12, 5.24, 27.5], [-1.73, 6.15, 38.05], [-2.65, 4.3, 37.36], [-3.11, 5.69, 35.65], [-1.27, 4.76, 34.81], [-1.73, 6.15, 33.15], [-2.65, 4.31, 32.32], [-3.11, 5.69, 30.64], [-1.27, 4.76, 29.82], [-1.7, 6.14, 28.11], [-2.65, 4.33, 27.47], [0.11, 0.62, 38.05], [-0.81, 7.99, 37.36], [3.33, 4.76, 35.65], [0.57, 8.45, 34.81], [0.11, 0.62, 33.15], [-0.81, 7.99, 32.32], [3.33, 4.76, 30.65], [0.57, 8.45, 29.84], [0.11, 0.59, 28.17], [-0.8, 7.99, 27.45]], "relaxed_positions_A": [[-0.0, 6.92, 6.75], [-1.49, 6.91, 9.0], [1.49, 6.92, 9.0], [-2.3, 4.62, 10.41], [2.3, 4.61, 10.4], [-0.01, 0.02, 12.08], [0.01, 4.59, 12.08], [0.0, 6.91, 13.7], [0.0, 2.3, 13.7], [2.3, 2.3, 15.33], [-2.3, 2.3, 15.33], [-2.3, 4.6, 16.96], [2.3, 4.6, 16.96], [0.0, 0.0, 18.59], [0.0, 4.6, 18.59], [0.0, 6.91, 20.22], [0.0, 2.3, 20.22], [2.24, 2.23, 21.93], [-2.35, 2.35, 21.82], [-2.15, 4.52, 23.54], [2.88, 4.64, 23.35], [0.46, 8.54, 25.54], [1.49, 5.62, 25.6], [0.42, 2.58, 25.35], [1.94, 4.32, 38.05], [1.02, 2.48, 37.35], [0.56, 3.86, 35.65], [2.4, 2.94, 34.8], [1.94, 4.32, 33.14], [1.02, 2.48, 32.31], [0.56, 3.86, 30.64], [2.4, 2.94, 29.8], [1.95, 4.34, 28.15], [1.01, 2.49, 27.44], [-0.82, 3.4, 38.05], [2.86, 6.16, 37.35], [-2.2, 2.94, 35.65], [-0.36, 2.02, 34.8], [-0.82, 3.4, 33.14], [2.86, 6.17, 32.31], [-2.2, 2.94, 30.65], [-0.36, 2.02, 29.81], [-0.84, 3.42, 28.13], [2.83, 6.16, 27.52], [1.02, 7.09, 38.05], [0.1, 5.24, 37.35], [-0.36, 6.63, 35.65], [1.48, 5.7, 34.8], [1.02, 7.09, 33.14], [0.1, 5.25, 32.31], [-0.37, 6.63, 30.64], [1.48, 5.71, 29.84], [1.03, 7.09, 28.16], [0.11, 5.24, 27.51], [-1.74, 6.16, 38.05], [-2.66, 4.32, 37.35], [-3.12, 5.7, 35.65], [-1.28, 4.78, 34.8], [-1.74, 6.16, 33.14], [-2.66, 4.32, 32.31], [-3.12, 5.71, 30.64], [-1.28, 4.78, 29.81], [-1.72, 6.15, 28.1], [-2.67, 4.36, 27.52], [0.1, 0.64, 38.05], [-0.82, 8.01, 37.35], [3.32, 4.78, 35.65], [0.56, 8.46, 34.8], [0.1, 0.64, 33.14], [-0.82, 8.01, 32.31], [3.32, 4.78, 30.64], [0.56, 8.47, 29.83], [0.1, 0.61, 28.15], [-0.8, 8.01, 27.43]], "largest_force_eV_per_A": 0.051}, "notes_on_the_results": {"warnings": ["AgI's bare levels, and so the dipole, are those of its partly filled plane, and may be far from a real surface's. So may the line-up, where the crystals hardly bond.", "The joined cell has rearranged, moving an atom of Ag in AgI by 1.9 Å, and another search could end elsewhere.", "In the joined cell, through much of the slab of AgI, some distances between neighbours have changed by about 0.5 Å beyond any strain, so it may no longer have the structure that is named."]}, "run_times": ["structure search with the learned potential PET-MAD and D3 (74 atoms): 176 s on 16 vCPUs (AMD EPYC).", "r²SCAN+rVV10 potentials and edges of a bulk crystal in our DFT code (2 atoms): 6 s on 16 vCPUs (AMD EPYC).", "HSE06 band edges of a bulk crystal in our DFT code (2 atoms): 8 s on 16 vCPUs (AMD EPYC).", "r²SCAN+rVV10 relaxation of a slab in our DFT code, 5 runs (24 to 74 atoms): 55 to 505 s each on 16 vCPUs (Intel Xeon).", "r²SCAN+rVV10 single point of a slab in our DFT code, 5 runs (24 to 74 atoms): 67 to 470 s each on 16 vCPUs (AMD EPYC, Intel Xeon)."]}